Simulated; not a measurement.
{"material": "Imma Zn₂SnO₄(001) [spinel (100)] on Fm-3m MnO(100)", "family": "junctions of semiconductors and insulators", "design": {"substrate": "MnO", "film": "Zn2SnO4", "fit": 1}, "method": "One abrupt interface between two stoichiometric slabs in vacuum, at 0 K, with the film strained to the substrate. Indices are on the axes of each space group's standard setting. Each crystal was relaxed beforehand in r²SCAN+rVV10 in VASP. The learned potential PET-MAD ranked its faces and endings, and with D3 chose the arrangement, and but for magnetic metals and some other magnets set the film's thinning and inner displacements and each slab's far face, which DFT holds as they are. r²SCAN+rVV10 in our DFT code (PAW, 480 eV, dipole correction) relaxed up to 6 Å on each side of the interface, and the same atoms of each slab alone, for up to three pairs of endings. The values are those of the pair with the highest work of separation less the cost of its two cuts, which is the potential's less what the bare slabs gain in DFT. Band edges are those of the unstrained bulk crystals in HSE06, plus any spin–orbit shift from r²SCAN in VASP, lined up by the atoms' potentials in each slab's middle, and followed to the interface along any field there.", "check_against_measurements": {"summary": "The valence offsets were compared with published measurements on 103 pairs, whatever face was measured, and the conduction offsets on 40, many of them derived from measured gaps. They were 0.91 and 0.93 eV off (root mean square). Half of the valence offsets were within 0.38 eV, but 19 missed by over 1 eV, and the worst by 3.9 eV. Sorted afterwards, those with a face that is said to be made neutral by a partly filled plane, or with a warning of a field, did no better than predicting no change, and those with a gap of over 6 eV were about 1.2 eV off. The work and the dipole are unchecked. About a fifth of the library was added after this comparison: most of its magnets, ordered alloys and semimetals, every crystal of over 24 atoms, and those with Pr, Nd or a noble gas.", "properties": {"valence offset": {"bar": "missed, with a mean error in a change of 0.92 eV, against a bar of 0.35 and 1.76 for predicting no change", "least_change_taken_as_resolved": "0.95 eV"}, "conduction offset": {"bar": "missed, with a mean error in a change of 0.70 eV, against a bar of 0.35 and 1.42 for predicting no change", "least_change_taken_as_resolved": "0.95 eV"}}}, "known_limit": "Our DFT code often warns that a k-mesh, which is shifted off Γ, lacks the crystal's symmetry. For 107 bulk crystals with that warning, the HSE06 gaps were within 0.1 eV of VASP's. Its effect on the slabs is untested.", "warnings": ["HSE06 can miss a magnet's gap by over 1 eV. It makes those of iron(III)'s and chromium(III)'s oxides too wide, and those of manganese(II)'s compounds too narrow.", "Zn₂SnO₄ is a small ordered cell, which stands for a crystal whose mixed atoms are usually disordered. Its gap and band edges may differ from a random one's by a few tenths of an eV.", "Nothing tests how far the two crystals would react in time, or whether this interface could be grown. Other faces, endings or oxygen contents can give very different values."], "substrate": {"formula": "MnO", "space_group": "Fm-3m", "lattice_lengths_A": [4.399, 4.399, 4.399], "face": "(100)", "cells_in_the_ending": 1, "outer_planes_before_relaxing": "Mn₂O₂, Mn₂O₂ at 2.2 Å", "on_the_relaxed_bare_face": "each element's outermost atom lies at a depth of 0.0 Å for O and 0.0 Å for Mn", "space_group_note": "The group is that without the spins. The cell was relaxed in a magnetic order of lower symmetry.", "hse06_gap_eV": 3.01, "r2scan_rvv10_gap_without_spin_orbit_coupling_eV": 1.68, "spin_orbit_coupling_included": false, "bare_ionisation_energy_eV": 5.03, "bare_electron_affinity_eV": 2.02}, "film": {"formula": "Zn2SnO4", "space_group": "Imma", "lattice_lengths_A": [5.984, 6.236, 8.66], "face": "(001)", "cells_in_the_ending": 1, "outer_planes_before_relaxing": "Sn₂O₄, Zn at 1.2 Å, Zn₂O₄ at 2.2 Å", "on_the_relaxed_bare_face": "each element's outermost atom lies at a depth of 0.0 Å for O, 0.2 Å for Sn and 1.1 Å for Zn", "note": "The lattice lengths are the unstrained crystal's, and the bare levels the strained film's.", "hse06_gap_eV": 2.82, "r2scan_rvv10_gap_without_spin_orbit_coupling_eV": 1.53, "spin_orbit_coupling_included": true, "bare_ionisation_energy_eV": 6.77, "bare_electron_affinity_eV": 3.95}, "fit": "1 cell of Zn₂SnO₄(001) on 2 of MnO(100), with [100] along [01-1], in 38.7 Å² and 156 atoms; the film is strained by +2.9% and +0.7% in the plane and −2.1% along its normal", "values": {"valence_offset_eV": -1.07, "conduction_offset_eV": -1.26, "work_of_separation_J_per_m2": 2.14, "shortest_distance_across_A": 2.1, "interface_dipole_eV": 0.67, "alignment": "staggered (type II), with the lower conduction edge in Zn₂SnO₄ and the higher valence edge in MnO"}, "standard_errors": {}, "definitions": {"valence_offset_eV": "The film's valence edge less the substrate's.", "conduction_offset_eV": "The film's conduction edge less the substrate's.", "work_of_separation_J_per_m2": "The energy to part the interface into two relaxed slabs, with the film still strained.", "shortest_distance_across_A": "The shortest distance between an atom of the substrate and one of the film.", "interface_dipole_eV": "How far joining raises the film's levels against the substrate's, from where a common vacuum level puts them."}, "search": ["the learned potential PET-MAD, with D3's dispersion, relaxed 32 placings of 2 pairs of endings, and has a work of separation of 2.32 J/m² for this one", "MnO ends, before relaxing and in one cell of its face, in Mn₂O₂, Mn₂O₂ at 2.2 Å", "Zn₂SnO₄ ends, before relaxing and in one cell of its face, in Sn₂O₄, Zn at 1.2 Å, Zn₂O₄ at 2.2 Å", "Zn₂SnO₄'s indices are on its ordered cell's axes, and its (001) is the (100) face of its parent spinel", "the potential has no spin, and was given Mg in place of Mn", "in the search, magnetic MnO kept its bulk's structure throughout"], "other_endings": ["in the same DFT with Zn₂SnO₄ ending in Zn, Zn₂O₄ at 0.9 Å, Zn at 1.9 Å, which ranks 0.27 J/m² behind: valence offset −1.16 eV, conduction offset −1.36 eV, dipole +0.26 eV and work of separation 1.86 J/m², with a bare ionisation energy of 6.46 eV for Zn₂SnO₄ and O–Mn nearest across (its joined cell's furthest atom, of Zn, moved 2.01 Å; less sure, for a field in a slab, a rearranged joined cell and a rearranged bare slab)"], "bonding": "shortest distance across 2.10 Å (Sn–O, the film's atom first); contacts within 1.17 times their covalent radii and 0.7 Å of both atoms' shortest: Sn–O 5.2 per nm² at 2.10 Å, O–Mn 10.3 per nm² at 2.14–2.20 Å", "magnetism": ["bulk MnO is antiferromagnetic, with 4.4 µB on Mn, which came lowest from 3 collinear starts in VASP's r²SCAN before it was relaxed, by 50 meV for each magnetic atom; longer and non-collinear orders weren't tried, and the real crystal's may differ", "in our DFT code's spheres, which differ from VASP's, its magnetic atoms nearest the interface have 4.1 µB on Mn, against 4.1 µB on Mn at the bare face; inside the slab they have 4.1 to 4.2 µB on Mn", "MnO's cells are counted as magnetic ones, and its slab's moments needn't cancel", "with spins started as in the bulk, the joined cell has 0.0 µB, and its parts 0.0"], "moments_of_the_structures_atoms_bohr_magnetons": [4.16, 0.04, -4.16, -0.04, 4.16, -0.01, -4.16, 0.01, 4.16, 0.0, -4.16, -0.0, 4.16, -0.0, -4.16, 0.0, 4.16, -0.0, -4.16, 0.0, 4.14, 0.0, -4.15, -0.0, 4.15, -0.0, -4.14, -0.0, 4.07, 0.0, -4.13, 0.01, 4.09, -0.02, -4.06, 0.04, 4.16, 0.04, -4.16, -0.04, 4.16, -0.01, -4.16, 0.01, 4.16, 0.0, -4.16, -0.0, 4.16, -0.0, -4.16, 0.0, 4.16, -0.0, -4.16, 0.0, 4.14, 0.0, -4.15, -0.0, 4.14, -0.0, -4.14, -0.0, 4.07, 0.01, -4.13, 0.0, 4.09, -0.02, -4.06, 0.04, -0.0, 0.0, 0.0, -0.0, -0.0, -0.0, -0.0, -0.0, 0.0, 0.0, -0.0, -0.0, 0.0, 0.0, 0.0, 0.0, 0.0, -0.0, -0.0, -0.0, -0.0, 0.0, 0.0, 0.0, -0.0, -0.0, 0.0, 0.0, 0.0, -0.0, -0.0, -0.0, -0.0, -0.0, -0.0, -0.0, 0.0, 0.0, -0.0, -0.0, 0.0, 0.0, -0.0, -0.0, -0.0, -0.0, 0.0, -0.0, -0.0, -0.0, -0.0, -0.0, -0.0, -0.0, -0.0, 0.0, -0.0, -0.0, -0.0, -0.0, 0.0, -0.0, -0.0, -0.0, 0.0, -0.0, -0.0, -0.0, -0.0, 0.0, -0.0, -0.0, -0.0, 0.0, -0.0, 0.0, 0.0, -0.0, 0.02, -0.03, -0.0, -0.0, -0.03, 0.02], "structure": {"cell_A": [[0.0, 6.158, 0.0], [-6.282, 0.0, 0.0], [0.0, 0.0, 57.6]], "symbols": "Mn O Mn O Mn O Mn O Mn O Mn O Mn O Mn O Mn O Mn O Mn O Mn O Mn O Mn O Mn O Mn O Mn O Mn O Mn O Mn O Mn O Mn O Mn O Mn O Mn O Mn O Mn O Mn O Mn O Mn O Mn O Mn O Mn O Mn O Mn O Mn O Zn O O Zn Zn O O Zn O O Sn Sn O O Zn O O Zn Zn O O Zn O O Sn Sn O O Zn O O Zn Zn O O Zn O O Sn Sn O O Zn O O Zn Zn O O Zn O O Sn Sn O O Zn O O Zn Zn O O Zn O O Sn Sn O O Zn O O Zn Zn O O Zn O O Sn Sn O O", "substrate_atoms": 72, "positions_from_the_learned_potential_A": [[-3.14, 5.66, 7.14], [-1.57, 1.04, 7.14], [-3.14, 2.58, 7.14], [-1.57, 4.12, 7.14], [-1.57, 1.1, 9.34], [-3.14, 2.64, 9.34], [-1.57, 4.18, 9.34], [-3.14, 5.72, 9.34], [-3.14, 2.7, 11.54], [-1.57, 4.24, 11.54], [-3.14, 5.78, 11.54], [-1.57, 1.16, 11.54], [-1.57, 4.3, 13.74], [-3.14, 5.84, 13.74], [-1.57, 1.23, 13.74], [-3.14, 2.76, 13.74], [-3.14, 5.91, 15.94], [-1.57, 1.29, 15.94], [-3.14, 2.83, 15.94], [-1.57, 4.37, 15.94], [-1.57, 1.35, 18.14], [-3.14, 2.89, 18.14], [-1.57, 4.43, 18.14], [-3.14, 5.97, 18.14], [-3.14, 2.95, 20.33], [-1.57, 4.49, 20.33], [-3.14, 6.03, 20.33], [-1.57, 1.41, 20.33], [-1.57, 4.56, 22.53], [-3.14, 6.1, 22.53], [-1.57, 1.48, 22.53], [-3.14, 3.02, 22.53], [-3.14, -0.0, 24.73], [-1.57, 1.54, 24.73], [-3.14, 3.08, 24.73], [-1.57, 4.62, 24.73], [-6.28, 5.66, 7.14], [-4.71, 1.04, 7.14], [-6.28, 2.58, 7.14], [-4.71, 4.12, 7.14], [-4.71, 1.1, 9.34], [-6.28, 2.64, 9.34], [-4.71, 4.18, 9.34], [-6.28, 5.72, 9.34], [-6.28, 2.7, 11.54], [-4.71, 4.24, 11.54], [-6.28, 5.78, 11.54], [-4.71, 1.16, 11.54], [-4.71, 4.3, 13.74], [-6.28, 5.84, 13.74], [-4.71, 1.23, 13.74], [-6.28, 2.76, 13.74], [-6.28, 5.91, 15.94], [-4.71, 1.29, 15.94], [-6.28, 2.83, 15.94], [-4.71, 4.37, 15.94], [-4.71, 1.35, 18.14], [-6.28, 2.89, 18.14], [-4.71, 4.43, 18.14], [-6.28, 5.97, 18.14], [-6.28, 2.95, 20.33], [-4.71, 4.49, 20.33], [-6.28, 6.03, 20.33], [-4.71, 1.41, 20.33], [-4.71, 4.56, 22.53], [-6.28, 6.1, 22.53], [-4.71, 1.48, 22.53], [-6.28, 3.02, 22.53], [0.0, 0.0, 24.73], [-4.71, 1.54, 24.73], [0.0, 3.08, 24.73], [-4.71, 4.62, 24.73], [-3.14, 4.61, 50.46], [-1.43, 1.54, 50.16], [-4.86, 1.54, 50.16], [-6.28, 2.87, 50.05], [-6.28, 0.2, 50.06], [-4.91, 4.62, 50.05], [-1.36, 4.62, 50.05], [-3.14, 1.54, 49.36], [-6.28, 3.23, 47.94], [-6.28, 6.01, 47.94], [-4.73, 4.62, 47.95], [-1.55, 4.62, 47.95], [-3.14, 5.98, 48.04], [-3.14, 3.25, 48.04], [-6.28, 1.54, 46.81], [-4.58, 4.62, 45.92], [-1.7, 4.62, 45.92], [-3.14, 0.0, 45.88], [-3.14, 3.08, 45.88], [-1.69, 1.54, 45.79], [-4.59, 1.54, 45.79], [-6.28, 4.62, 44.92], [-3.14, 0.13, 43.75], [-3.14, 2.95, 43.75], [-1.57, 1.54, 43.76], [-4.71, 1.54, 43.76], [-6.28, 2.95, 43.77], [-0.0, 0.13, 43.77], [-3.14, 4.62, 42.59], [-1.45, 1.54, 41.73], [-4.83, 1.54, 41.73], [-6.28, 3.08, 41.64], [-6.28, 0.0, 41.64], [-4.83, 4.62, 41.55], [-1.45, 4.62, 41.55], [-3.14, 1.54, 40.69], [-0.0, 3.21, 39.51], [-6.28, 6.03, 39.51], [-4.71, 4.62, 39.52], [-1.57, 4.62, 39.52], [-3.14, 6.03, 39.53], [-3.14, 3.21, 39.53], [-6.28, 1.54, 38.35], [-4.59, 4.62, 37.49], [-1.69, 4.62, 37.49], [-3.14, 0.0, 37.4], [-3.14, 3.08, 37.4], [-1.69, 1.54, 37.31], [-4.59, 1.54, 37.31], [-6.28, 4.62, 36.45], [-3.14, 0.13, 35.27], [-3.14, 2.95, 35.27], [-1.57, 1.54, 35.28], [-4.71, 1.54, 35.28], [-6.28, 2.95, 35.29], [-0.0, 0.13, 35.29], [-3.14, 4.62, 34.11], [-1.45, 1.54, 33.25], [-4.83, 1.54, 33.25], [-6.28, 3.08, 33.16], [-6.28, 0.0, 33.16], [-4.83, 4.62, 33.07], [-1.45, 4.62, 33.07], [-3.14, 1.54, 32.21], [-6.28, 3.22, 31.04], [-6.28, 6.02, 31.04], [-4.71, 4.62, 31.05], [-1.57, 4.62, 31.05], [-3.14, 6.02, 31.04], [-3.14, 3.22, 31.04], [-6.28, 1.54, 29.96], [-4.6, 4.62, 29.0], [-1.68, 4.62, 29.0], [-3.14, 6.13, 28.92], [-3.14, 3.11, 28.92], [-1.69, 1.54, 28.92], [-4.6, 1.54, 28.92], [-6.28, 4.62, 27.95], [-3.14, 0.2, 26.79], [-3.14, 2.87, 26.79], [-1.57, 1.54, 26.91], [-4.72, 1.54, 26.91], [-6.28, 2.91, 26.79], [-6.28, 0.17, 26.79]], "relaxed_positions_A": [[-3.14, 5.66, 7.14], [-1.57, 1.04, 7.14], [-3.14, 2.58, 7.14], [-1.57, 4.12, 7.14], [-1.57, 1.1, 9.34], [-3.14, 2.64, 9.34], [-1.57, 4.18, 9.34], [-3.14, 5.72, 9.34], [-3.14, 2.7, 11.54], [-1.57, 4.24, 11.54], [-3.14, 5.78, 11.54], [-1.57, 1.16, 11.54], [-1.57, 4.3, 13.74], [-3.14, 5.84, 13.74], [-1.57, 1.23, 13.74], [-3.14, 2.76, 13.74], [-3.14, 5.91, 15.94], [-1.57, 1.29, 15.94], [-3.14, 2.83, 15.94], [-1.57, 4.37, 15.94], [-1.57, 1.35, 18.14], [-3.14, 2.89, 18.14], [-1.57, 4.43, 18.14], [-3.14, 5.97, 18.14], [-3.14, 2.94, 20.32], [-1.57, 4.49, 20.33], [-3.14, 6.04, 20.32], [-1.57, 1.41, 20.32], [-1.58, 4.55, 22.48], [-3.14, 6.13, 22.53], [-1.58, 1.48, 22.54], [-3.14, 2.98, 22.51], [-3.14, -0.12, 24.73], [-1.55, 1.55, 24.83], [-3.14, 3.25, 24.75], [-1.57, 4.62, 24.58], [-6.28, 5.66, 7.14], [-4.71, 1.04, 7.14], [-6.28, 2.58, 7.14], [-4.71, 4.12, 7.14], [-4.71, 1.1, 9.34], [-6.28, 2.64, 9.34], [-4.71, 4.18, 9.34], [-6.28, 5.72, 9.34], [-6.28, 2.7, 11.54], [-4.71, 4.24, 11.54], [-6.28, 5.78, 11.54], [-4.71, 1.16, 11.54], [-4.71, 4.3, 13.74], [-6.28, 5.84, 13.74], [-4.71, 1.23, 13.74], [-6.28, 2.76, 13.74], [-6.28, 5.91, 15.94], [-4.71, 1.29, 15.94], [-6.28, 2.83, 15.94], [-4.71, 4.37, 15.94], [-4.71, 1.35, 18.14], [-6.28, 2.89, 18.14], [-4.71, 4.43, 18.14], [-6.28, 5.97, 18.14], [-6.28, 2.94, 20.32], [-4.71, 4.49, 20.33], [-6.28, 6.04, 20.32], [-4.71, 1.41, 20.32], [-4.7, 4.55, 22.48], [-6.28, 6.13, 22.51], [-4.71, 1.48, 22.54], [-6.28, 2.97, 22.5], [-0.0, -0.11, 24.67], [-4.73, 1.55, 24.83], [-0.0, 3.23, 24.69], [-4.72, 4.62, 24.58], [-3.14, 4.61, 50.49], [-1.43, 1.54, 50.2], [-4.86, 1.54, 50.2], [-6.28, 2.87, 50.09], [-6.28, 0.2, 50.09], [-4.92, 4.61, 50.09], [-1.36, 4.61, 50.09], [-3.14, 1.53, 49.4], [-6.28, 3.22, 47.97], [-6.28, 6.01, 47.97], [-4.73, 4.62, 47.99], [-1.55, 4.62, 47.99], [-3.14, 5.98, 48.08], [-3.14, 3.25, 48.08], [-6.28, 1.54, 46.85], [-4.58, 4.62, 45.96], [-1.7, 4.62, 45.96], [-3.14, -0.0, 45.91], [-3.14, 3.08, 45.92], [-1.69, 1.54, 45.83], [-4.59, 1.54, 45.83], [-6.28, 4.62, 44.96], [-3.14, 0.13, 43.78], [-3.14, 2.95, 43.79], [-1.57, 1.54, 43.8], [-4.71, 1.54, 43.8], [-6.28, 2.95, 43.8], [-0.0, 0.13, 43.81], [-3.14, 4.62, 42.63], [-1.45, 1.54, 41.76], [-4.83, 1.54, 41.76], [-6.28, 3.08, 41.67], [-6.28, -0.0, 41.68], [-4.83, 4.62, 41.59], [-1.45, 4.62, 41.59], [-3.14, 1.54, 40.72], [-0.0, 3.21, 39.55], [-6.28, 6.02, 39.55], [-4.71, 4.62, 39.56], [-1.57, 4.62, 39.56], [-3.14, 6.03, 39.57], [-3.14, 3.21, 39.57], [-6.28, 1.54, 38.39], [-4.59, 4.62, 37.53], [-1.69, 4.62, 37.52], [-3.14, -0.0, 37.44], [-3.14, 3.08, 37.44], [-1.69, 1.54, 37.35], [-4.59, 1.54, 37.35], [-6.28, 4.62, 36.49], [-3.14, 0.13, 35.31], [-3.14, 2.95, 35.31], [-1.57, 1.54, 35.32], [-4.71, 1.54, 35.32], [-6.28, 2.95, 35.33], [-0.0, 0.13, 35.33], [-3.14, 4.62, 34.15], [-1.45, 1.54, 33.29], [-4.83, 1.54, 33.29], [-6.28, 3.08, 33.2], [-6.28, -0.0, 33.2], [-4.83, 4.62, 33.11], [-1.45, 4.62, 33.11], [-3.14, 1.54, 32.25], [-6.28, 3.22, 31.09], [-6.28, 6.02, 31.09], [-4.71, 4.62, 31.09], [-1.57, 4.62, 31.09], [-3.14, 6.02, 31.09], [-3.14, 3.21, 31.09], [-6.28, 1.54, 29.98], [-4.59, 4.62, 29.06], [-1.69, 4.62, 29.06], [-3.14, 6.14, 28.96], [-3.14, 3.1, 28.96], [-1.68, 1.54, 28.94], [-4.6, 1.54, 28.94], [-6.28, 4.62, 28.03], [-3.14, 0.19, 26.85], [-3.14, 2.89, 26.86], [-1.56, 1.54, 26.93], [-4.73, 1.54, 26.93], [-6.28, 2.94, 26.86], [-6.28, 0.13, 26.86]], "largest_force_eV_per_A": 0.058}, "run_times": ["structure search with the learned potential PET-MAD and D3 (156 atoms): 417 s on 16 vCPUs (AMD EPYC).", "r²SCAN+rVV10 potentials and edges of a bulk crystal in our DFT code, 2 runs (4 to 14 atoms): 5 to 10 s each on 16 vCPUs (AMD EPYC).", "HSE06 band edges of a bulk crystal in our DFT code, 2 runs (4 to 14 atoms): 9 to 15 s each on 16 vCPUs (AMD EPYC).", "r²SCAN+rVV10 relaxation of a slab in our DFT code, 2 runs (156 atoms): 879 to 1,089 s each on 60 vCPUs (Intel Xeon).", "r²SCAN+rVV10 single point of a slab in our DFT code, 2 runs (156 atoms): 186 to 198 s each on 60 vCPUs (AMD EPYC).", "r²SCAN+rVV10 relaxation of a slab in our DFT code, 3 runs (72 to 84 atoms): 59 to 122 s each on 16 vCPUs (AMD EPYC).", "r²SCAN+rVV10 single point of a slab in our DFT code, 3 runs (72 to 84 atoms): 51 to 62 s each on 16 vCPUs (AMD EPYC)."]}